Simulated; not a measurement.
{"formula": "FrIrO3", "space_group": "P6_3/mmc", "property": "magnetic ground state among collinear orders", "method": {"name": "r²SCAN", "program": "dft", "known_error": "On oxides and halides that come out as metals without a U in our tests, it told rightly whether a magnet has a net moment or is an antiferromagnet in 25 of 44, and gave moments to 32 of 38 that have no magnetic order."}, "notes": ["The values leave out spin–orbit coupling.", "Nearly all the compounds of Fr from which the hull is built are copies of like elements' compounds, so a missing competing phase is likelier than usual."], "values": {"magnetic_order": "none", "kind_of_order_is_decided_in_this_method": true, "net_moment_μB_per_formula_unit": 0.0}, "structure": {"cell": {"a": 6.533, "c": 5.125}, "sites": [["Fr", "2c", "1/3", "2/3", 0.25], ["Ir", "2a", 0, 0, 0], ["O", "6h", 0.8673, 0.7346, 0.25]], "relaxed_in": "r²SCAN", "starting_structure": "a guess, made by putting other elements into another crystal's structure, with its cell estimated from like compounds, by learned potentials and a fit to DFT's volumes"}, "ground_state": {"method": "r²SCAN", "program": "dft", "energy_above_hull_meV_per_atom": 0}, "notes_on_the_results": {"notes": ["No lower state came from starting with parallel or opposed spins. The relaxation ended with a net 0.15 μB in its cell of 10 atoms, which counts as only a trace, so the final run had no spin."]}}